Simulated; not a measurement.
{"formula": "Mg3Mo2O8(SeO3)", "space_group": "P-1", "property": "orbital make-up of the electronic states", "method": {"name": "r²SCAN, with Löwdin's projections of the states", "program": "our DFT code", "known_error": "In our tests on 61 crystals, our DFT code and VASP agreed within 0.05 eV on a centre and 1 point on a share nine times in ten, but another choice of orbitals often changes a share by 10 to 60% of itself, and typically moves a centre by 0.1 eV, or by 0.3 for an early metal's d and 0.7 for a metal's p."}, "notes": ["Our DFT code projects the states on free atoms' orbitals, made orthogonal by Löwdin's method, and our own script averages over energy, so counts and shares are approximate.", "A shell's centre is the mean energy of the middle 80% of its filled states, over all its element's atoms, and its marks are the means around their 10% and 90% points. Its count includes its share of the bonds, so a formally empty shell has one too.", "What a shell has below the lowest energy that is counted, as in the 2s bands of N, O and F, is left out, so its count can be short.", "Energies are from the valence-band top, and states are counted down to −12 eV. A shell may have gaps between its marks, so its centre is a mean and needn't be a level. Weight in a distant band can pull a mark far out, and the centre too.", "The shares of the highest filled and the lowest empty state are means over any states that are degenerate with them. Those within 0.3 eV can differ, since a flatter band nearby can outweigh that state.", "The rest of the states lies in shells that aren't named, such as most elements' outer s, or in no orbital, as between the atoms. Most metals' empty p shells aren't projected on, so their neighbours' counts and shares take in part of that weight.", "These states are calculated without spin–orbit coupling, which would split Se 4p.", "The remaining notes are on the crystal's structure and ground state.", "In a wide-gap oxide of Ti, V, Nb, Ta, Mo or W, the gap in r²SCAN is typically 0 to 15% below the measured edge of absorption, by our tests."], "structure": {"cell": {"a": 6.533, "b": 6.549, "c": 10.007, "alpha": 74.41, "beta": 87.04, "gamma": 85.1}, "sites": [["Mg", "2i", 0.0323, 0.2985, 0.1258], ["Mg", "2i", 0.2326, 0.689, 0.6095], ["Mg", "2i", 0.3397, 0.3184, 0.8709], ["Mo", "2i", 0.1081, 0.7058, 0.2354], ["Mo", "2i", 0.2122, 0.2844, 0.4999], ["Se", "2i", 0.4716, 0.8538, 0.8151], ["O", "2i", 0.0152, 0.3669, 0.9088], ["O", "2i", 0.0637, 0.9787, 0.1934], ["O", "2i", 0.0832, 0.3404, 0.3273], ["O", "2i", 0.124, 0.6501, 0.4346], ["O", "2i", 0.2027, 0.0114, 0.557], ["O", "2i", 0.218, 0.354, 0.6723], ["O", "2i", 0.2895, 0.668, 0.8136], ["O", "2i", 0.3399, 0.9962, 0.9086], ["O", "2i", 0.3507, 0.3008, 0.0747], ["O", "2i", 0.3662, 0.6648, 0.1979], ["O", "2i", 0.4654, 0.32, 0.4456]], "relaxed_in": "r²SCAN", "starting_structure": "a guess, made by putting other elements into another crystal's structure, and relaxing or resizing it with learned potentials"}, "values": {"filled_shells": {"Mo 4d": {"electrons_per_atom": 3.4, "centre_eV": -4.52, "lower_mark_eV": -5.7, "upper_mark_eV": -3.0}, "Se 4p": {"electrons_per_atom": 2.1, "centre_eV": -4.46, "lower_mark_eV": -6.0, "upper_mark_eV": -0.7}, "O 2p": {"electrons_per_atom": 4.9, "centre_eV": -2.68, "lower_mark_eV": -5.3, "upper_mark_eV": -0.8}}, "shares_within_0.3_eV_of_the_valence_band_top_percent": {"O 2p": 78, "Se 4p": 10, "Mo 4d": 1, "the rest": 12}, "shares_within_0.3_eV_of_the_conduction_band_bottom_percent": {"Mo 4d": 57, "O 2p": 35, "the rest": 7}, "shares_of_the_highest_filled_state_percent": {"O 2p": 76, "Se 4p": 11, "the rest": 12}, "shares_of_the_lowest_empty_state_percent": {"Mo 4d": 56, "O 2p": 37, "the rest": 7}}, "ground_state": {"method": "r²SCAN", "program": "our DFT code", "energy_above_hull_meV_per_atom": 5, "magnetic_order": "none"}, "run_times": {"this_property": ["Our DFT code, r²SCAN single point with density of states (34 atoms, 48 k-points, 486-point k-mesh for the density of states): 93 s on 16 vCPUs (AMD EPYC)."]}}